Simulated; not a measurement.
{"material": "Pnma NaMgF₃(010) on P2/c Lu₂WO₆(100)", "family": "junctions of semiconductors and insulators", "design": {"substrate": "Lu2WO6", "film": "NaMgF3", "fit": 1}, "method": "One abrupt interface between two stoichiometric slabs in vacuum, at 0 K, with the film strained to the substrate. Indices are on the axes of each space group's standard setting. Each crystal was relaxed beforehand in r²SCAN+rVV10 in VASP. The learned potential PET-MAD ranked its faces and endings, and with D3 chose the arrangement, and but for magnetic metals and some other magnets set the film's thinning and inner displacements and each slab's far face, which DFT holds as they are. r²SCAN+rVV10 in our DFT code (PAW, 480 eV, dipole correction) relaxed up to 6 Å on each side of the interface, and the same atoms of each slab alone, for up to three pairs of endings. The values are those of the pair with the highest work of separation less the cost of its two cuts, which is the potential's less what the bare slabs gain in DFT. Band edges are those of the unstrained bulk crystals in HSE06, plus any spin–orbit shift from r²SCAN in VASP, lined up by the atoms' potentials in each slab's middle, and followed to the interface along any field there.", "check_against_measurements": {"summary": "The valence offsets were compared with published measurements on 103 pairs, whatever face was measured, and the conduction offsets on 40, many of them derived from measured gaps. They were 0.91 and 0.93 eV off (root mean square). Half of the valence offsets were within 0.38 eV, but 19 missed by over 1 eV, and the worst by 3.9 eV. Sorted afterwards, those with a face that is said to be made neutral by a partly filled plane, or with a warning of a field, did no better than predicting no change, and those with a gap of over 6 eV were about 1.2 eV off. The work and the dipole are unchecked. About a fifth of the library was added after this comparison: most of its magnets, ordered alloys and semimetals, every crystal of over 24 atoms, and those with Pr, Nd or a noble gas.", "properties": {"valence offset": {"bar": "missed, with a mean error in a change of 0.92 eV, against a bar of 0.35 and 1.76 for predicting no change", "least_change_taken_as_resolved": "0.95 eV"}, "conduction offset": {"bar": "missed, with a mean error in a change of 0.70 eV, against a bar of 0.35 and 1.42 for predicting no change", "least_change_taken_as_resolved": "0.95 eV"}}}, "known_limit": "Where our DFT code holds a lanthanide's 4f shell in the core, it uses pslibrary's PAW files with an added f projector. That projector was set by agreement with VASP, so a repeat in VASP isn't wholly independent.", "warnings": ["The 4f electrons of Lu are held in the core, as for a trivalent atom, by pslibrary's PAW files with an added f projector that was set by agreement with VASP.", "Only those faces of Lu₂WO₆ that have small cells were tried, so it may have one of lower energy.", "Nothing tests how far the two crystals would react in time, or whether this interface could be grown. Other faces, endings or oxygen contents can give very different values."], "caution": "Some of these results are doubtful; see the notes after them.", "substrate": {"formula": "Lu2WO6", "space_group": "P2/c", "lattice_lengths_A": [7.454, 5.209, 11.105], "face": "(100)", "cells_in_the_ending": 1, "outer_planes_before_relaxing": "LuO₂, O₂ at 1.1 Å, W₂O₂ at 1.7 Å, Lu₂O₂ at 2.2 Å (the cut goes through a plane of Lu₂O₄, and leaves it partly filled, with LuO₂)", "on_the_relaxed_bare_face": "each element's outermost atom lies at a depth of 0.0 Å for O, 0.7 Å for Lu and 1.6 Å for W", "hse06_gap_eV": 4.74, "r2scan_rvv10_gap_without_spin_orbit_coupling_eV": 3.73, "spin_orbit_coupling_included": true, "bare_ionisation_energy_eV": 7.76, "bare_electron_affinity_eV": 3.02}, "film": {"formula": "NaMgF3", "space_group": "Pnma", "lattice_lengths_A": [5.442, 7.553, 5.269], "face": "(010)", "cells_in_the_ending": 1, "outer_planes_before_relaxing": "Na₂F₂, F₂ at 1.5 Å, Mg₂ at 1.9 Å, F₂ at 2.3 Å", "on_the_relaxed_bare_face": "each element's outermost atom lies at a depth of 0.0 Å for F, 0.2 Å for Na and 1.9 Å for Mg", "note": "The lattice lengths are the unstrained crystal's, and the bare levels the strained film's.", "hse06_gap_eV": 9.61, "r2scan_rvv10_gap_without_spin_orbit_coupling_eV": 8.16, "spin_orbit_coupling_included": false, "bare_ionisation_energy_eV": 9.26, "bare_electron_affinity_eV": -0.35}, "fit": "2 cells of NaMgF₃(010) on 1 of Lu₂WO₆(100), with [001] along [010], in 57.8 Å² and 208 atoms; the film is strained by +2.0% and −1.1% in the plane and −0.1% along its normal", "values": {"valence_offset_eV": -2.12, "conduction_offset_eV": 2.74, "work_of_separation_J_per_m2": 1.1, "shortest_distance_across_A": 2.11, "interface_dipole_eV": -0.62, "alignment": "straddling (type I), with the lower conduction edge in Lu₂WO₆ and the higher valence edge in Lu₂WO₆"}, "standard_errors": {"work_of_separation_J_per_m2": 0.01, "valence_offset_eV": 0.09, "conduction_offset_eV": 0.09, "interface_dipole_eV": 0.18, "shortest_distance_across_A": 0.06}, "definitions": {"valence_offset_eV": "The film's valence edge less the substrate's.", "conduction_offset_eV": "The film's conduction edge less the substrate's.", "work_of_separation_J_per_m2": "The energy to part the interface into two relaxed slabs, with the film still strained.", "shortest_distance_across_A": "The shortest distance between an atom of the substrate and one of the film.", "interface_dipole_eV": "How far joining raises the film's levels against the substrate's, from where a common vacuum level puts them.", "standard_errors": "Rough allowances for tied endings, a field in a slab, charge in r²SCAN's bands or a semimetal's gap on the k-mesh. They aren't statistical, and leave out the method's own error."}, "search": ["the learned potential PET-MAD, with D3's dispersion, relaxed 64 placings of 4 pairs of endings, and has a work of separation of 1.18 J/m² for this one", "Lu₂WO₆ ends, before relaxing and in one cell of its face, in LuO₂, O₂ at 1.1 Å, W₂O₂ at 1.7 Å, Lu₂O₂ at 2.2 Å (the cut goes through a plane of Lu₂O₄, and leaves it partly filled, with LuO₂)", "NaMgF₃ ends, before relaxing and in one cell of its face, in Na₂F₂, F₂ at 1.5 Å, Mg₂ at 1.9 Å, F₂ at 2.3 Å"], "other_endings": ["in the same DFT with NaMgF₃ ending in F₂, Mg₂ at 0.4 Å, F₂ at 0.8 Å, Na₂F₂ at 2.3 Å, which ranks 0.02 J/m² behind: valence offset −2.30 eV, conduction offset +2.57 eV, dipole −0.26 eV and work of separation 1.09 J/m², with a bare ionisation energy of 9.81 eV for NaMgF₃ and Mg–O nearest across (its joined cell's furthest atom, of O, moved 0.60 Å)", "in the same DFT with Lu₂WO₆ ending in another arrangement of the same planes and NaMgF₃ ending in F₂, Mg₂ at 0.4 Å, F₂ at 0.8 Å, Na₂F₂ at 2.3 Å, which ranks 0.09 J/m² behind: valence offset −1.80 eV, conduction offset +3.06 eV, dipole +0.05 eV and work of separation 1.09 J/m², with a bare ionisation energy of 7.96 eV for Lu₂WO₆, a bare ionisation energy of 9.81 eV for NaMgF₃ and Mg–O nearest across (its joined cell's furthest atom, of O, moved 0.52 Å)", "another pair of endings ties with the first, in this ranking or in the potential's alone, so its values could have come first"], "bonding": "shortest distance across 2.11 Å (F–Lu, the film's atom first); contacts within 1.17 times their covalent radii and 0.7 Å of both atoms' shortest: F–Lu 3.5 per nm² at 2.11–2.16 Å, Na–O 8.6 per nm² at 2.12–2.38 Å", "structure": {"cell_A": [[5.209, 0.0, 0.0], [0.0, 11.105, 0.0], [0.0, 0.0, 56.0]], "symbols": "O O Lu O O O O W W O O Lu Lu O O O O Lu Lu O O O O Lu Lu O O W W O O O O O O Lu Lu O O O O O O W W O O Lu Lu O O O O Lu Lu O O O O Lu Lu O O W W O O O O O O Lu Lu O O O O O O W W O O Lu Lu O O O O Lu Lu O O O O Lu Lu O O W W O O O O Lu O O F F Mg Mg F F Na Na F F F F Mg Mg F F Na Na F F F F Mg Mg F F Na Na F F F F Mg Mg F F Na Na F F F F Mg Mg F F Na Na F F F F Mg Mg F F Na Na F F F F Mg Mg F F Na Na F F F F Mg Mg F F Na Na F F F F Mg Mg F F Na Na F F F F Mg Mg F F Na Na F F", "substrate_atoms": 108, "positions_from_the_learned_potential_A": [[4.83, 1.66, 7.49], [0.63, 6.9, 7.46], [1.06, 3.22, 8.08], [2.07, 5.02, 8.51], [3.1, 10.81, 8.29], [2.67, 2.42, 9.06], [2.71, 7.95, 9.14], [1.25, 6.79, 9.05], [4.01, 1.03, 8.99], [0.29, 8.32, 9.79], [5.17, 2.93, 9.76], [1.79, 9.83, 9.82], [3.55, 4.45, 10.0], [0.23, 0.31, 9.9], [5.1, 5.86, 10.04], [2.46, 6.07, 10.91], [2.91, 0.55, 10.77], [1.27, 1.98, 11.33], [4.01, 7.58, 11.19], [2.77, 3.5, 11.74], [2.45, 9.11, 11.72], [5.09, 9.33, 12.35], [0.14, 3.74, 12.37], [3.57, 10.83, 12.74], [1.64, 5.33, 12.73], [5.04, 1.34, 12.79], [0.17, 6.93, 12.8], [3.93, 3.01, 13.32], [1.28, 8.57, 13.32], [2.7, 7.25, 13.39], [2.5, 1.69, 13.39], [3.39, 4.67, 13.96], [1.82, 10.22, 13.96], [4.48, 10.68, 14.8], [0.73, 5.12, 14.8], [0.96, 1.07, 14.91], [4.25, 6.62, 14.91], [0.73, 8.11, 15.01], [4.48, 2.56, 15.01], [1.82, 3.02, 15.85], [3.39, 8.57, 15.85], [2.5, 0.44, 16.43], [2.7, 5.99, 16.43], [1.28, 4.67, 16.5], [3.93, 10.22, 16.5], [0.19, 6.33, 16.99], [5.02, 0.78, 16.99], [1.64, 7.95, 17.05], [3.57, 2.4, 17.05], [0.17, 9.49, 17.44], [5.04, 3.93, 17.44], [2.41, 4.15, 18.08], [2.8, 9.7, 18.08], [1.24, 0.11, 18.51], [3.97, 5.66, 18.51], [2.8, 1.61, 18.94], [2.41, 7.17, 18.94], [5.04, 7.38, 19.58], [0.17, 1.83, 19.58], [3.57, 8.92, 19.97], [1.64, 3.37, 19.97], [5.02, 10.54, 20.02], [0.19, 4.98, 20.02], [3.93, 1.09, 20.52], [1.28, 6.64, 20.52], [2.7, 5.32, 20.59], [2.5, 10.88, 20.59], [3.39, 2.75, 21.17], [1.82, 8.3, 21.17], [4.48, 8.76, 22.0], [0.73, 3.2, 22.0], [0.96, 10.25, 22.11], [4.25, 4.7, 22.11], [0.73, 6.19, 22.22], [4.48, 0.64, 22.22], [1.82, 1.09, 23.05], [3.39, 6.65, 23.05], [2.53, 9.59, 23.64], [2.68, 4.07, 23.63], [1.29, 2.74, 23.68], [3.93, 8.29, 23.69], [0.15, 4.4, 24.22], [5.06, 9.94, 24.18], [1.63, 6.02, 24.29], [3.6, 0.44, 24.31], [0.11, 7.53, 24.66], [5.13, 2.0, 24.7], [2.48, 2.25, 25.27], [2.74, 7.75, 25.3], [1.2, 9.28, 25.78], [3.97, 3.76, 25.76], [2.72, 10.79, 26.13], [2.35, 5.23, 26.21], [5.02, 5.47, 27.02], [0.02, 11.05, 26.8], [3.44, 7.0, 27.17], [1.56, 1.4, 26.97], [4.87, 8.59, 27.14], [5.18, 2.85, 27.36], [3.92, 10.14, 27.83], [1.2, 4.68, 27.98], [2.49, 3.32, 27.9], [2.51, 8.92, 27.89], [2.94, 0.7, 28.53], [2.12, 6.04, 28.71], [4.01, 2.52, 29.24], [0.33, 4.2, 29.46], [4.75, 10.1, 29.37], [3.58, 2.32, 48.53], [3.95, 5.11, 48.54], [2.55, 3.89, 48.07], [4.99, 1.11, 48.07], [1.32, 5.42, 47.82], [1.0, 2.65, 47.82], [2.34, 1.39, 46.27], [5.19, 4.16, 46.27], [2.98, 3.71, 46.19], [4.55, 6.48, 46.19], [0.9, 2.73, 44.71], [1.42, 5.5, 44.72], [5.07, 1.09, 44.3], [2.47, 3.86, 44.3], [4.03, 5.0, 43.91], [3.5, 2.23, 43.91], [2.55, 6.32, 42.41], [4.98, 3.54, 42.41], [1.96, 4.05, 42.41], [0.37, 1.27, 42.41], [3.5, 2.22, 40.9], [4.04, 5.0, 40.9], [2.46, 3.87, 40.52], [5.07, 1.09, 40.52], [1.43, 5.52, 40.14], [0.89, 2.74, 40.14], [2.38, 1.42, 38.64], [5.15, 4.2, 38.63], [2.97, 3.7, 38.63], [4.56, 6.47, 38.63], [0.89, 2.74, 37.13], [1.43, 5.52, 37.13], [5.07, 1.1, 36.75], [2.46, 3.87, 36.75], [4.04, 5.0, 36.37], [3.5, 2.22, 36.37], [2.55, 6.31, 34.87], [4.99, 3.51, 34.86], [1.98, 4.04, 34.84], [0.31, 1.2, 34.81], [3.53, 2.24, 33.31], [4.01, 5.02, 33.34], [2.47, 3.82, 32.92], [5.09, 1.13, 32.82], [1.47, 5.55, 32.55], [0.83, 2.86, 32.68], [1.58, 10.89, 30.25], [5.07, 4.45, 31.51], [3.08, 3.58, 30.92], [4.6, 6.69, 31.14], [3.58, 7.88, 48.53], [3.95, 10.66, 48.54], [2.55, 9.44, 48.07], [4.99, 6.67, 48.07], [1.32, 10.98, 47.82], [1.0, 8.2, 47.82], [2.34, 6.94, 46.27], [5.19, 9.72, 46.27], [2.98, 9.26, 46.19], [4.55, 0.93, 46.19], [0.9, 8.28, 44.71], [1.42, 11.06, 44.72], [5.07, 6.64, 44.3], [2.47, 9.42, 44.3], [4.03, 10.56, 43.91], [3.5, 7.78, 43.91], [2.55, 0.77, 42.41], [4.98, 9.09, 42.41], [1.96, 9.6, 42.41], [0.37, 6.82, 42.41], [3.5, 7.78, 40.9], [4.04, 10.55, 40.9], [2.46, 9.42, 40.52], [5.07, 6.65, 40.52], [1.43, 11.07, 40.14], [0.89, 8.3, 40.14], [2.38, 6.98, 38.64], [5.15, 9.75, 38.63], [2.97, 9.25, 38.63], [4.56, 0.92, 38.63], [0.89, 8.3, 37.13], [1.43, 11.07, 37.13], [5.07, 6.65, 36.75], [2.46, 9.43, 36.75], [4.04, 10.56, 36.37], [3.5, 7.78, 36.37], [2.55, 0.83, 34.81], [4.97, 9.18, 34.82], [1.99, 9.69, 34.86], [0.37, 6.77, 34.89], [3.47, 7.83, 33.39], [4.02, 10.56, 33.05], [2.37, 9.45, 32.96], [5.05, 6.68, 33.04], [1.41, 11.1, 32.48], [0.79, 8.34, 32.84], [2.33, 6.86, 30.91], [4.68, 9.0, 31.25], [2.51, 9.07, 31.05], [4.97, 1.37, 30.76]], "relaxed_positions_A": [[4.83, 1.66, 7.49], [0.63, 6.9, 7.46], [1.06, 3.22, 8.08], [2.07, 5.02, 8.51], [3.1, 10.81, 8.29], [2.67, 2.42, 9.06], [2.71, 7.95, 9.14], [1.25, 6.79, 9.05], [4.01, 1.03, 8.99], [0.29, 8.32, 9.79], [5.17, 2.93, 9.76], [1.79, 9.83, 9.82], [3.55, 4.45, 10.0], [0.23, 0.31, 9.9], [5.1, 5.86, 10.04], [2.46, 6.07, 10.91], [2.91, 0.55, 10.77], [1.27, 1.98, 11.33], [4.01, 7.58, 11.19], [2.77, 3.5, 11.74], [2.45, 9.11, 11.72], [5.09, 9.33, 12.35], [0.14, 3.74, 12.37], [3.57, 10.83, 12.74], [1.64, 5.33, 12.73], [5.04, 1.34, 12.79], [0.17, 6.93, 12.8], [3.93, 3.01, 13.32], [1.28, 8.57, 13.32], [2.7, 7.25, 13.39], [2.5, 1.69, 13.39], [3.39, 4.67, 13.96], [1.82, 10.22, 13.96], [4.48, 10.68, 14.8], [0.73, 5.12, 14.8], [0.96, 1.07, 14.91], [4.25, 6.62, 14.91], [0.73, 8.11, 15.01], [4.48, 2.56, 15.01], [1.82, 3.02, 15.85], [3.39, 8.57, 15.85], [2.5, 0.44, 16.43], [2.7, 5.99, 16.43], [1.28, 4.67, 16.5], [3.93, 10.22, 16.5], [0.19, 6.33, 16.99], [5.02, 0.78, 16.99], [1.64, 7.95, 17.05], [3.57, 2.4, 17.05], [0.17, 9.49, 17.44], [5.04, 3.93, 17.44], [2.41, 4.15, 18.08], [2.8, 9.7, 18.08], [1.24, 0.11, 18.51], [3.97, 5.66, 18.51], [2.8, 1.61, 18.94], [2.41, 7.17, 18.94], [5.04, 7.38, 19.58], [0.17, 1.83, 19.58], [3.57, 8.92, 19.97], [1.64, 3.37, 19.97], [5.02, 10.54, 20.02], [0.19, 4.98, 20.02], [3.93, 1.09, 20.52], [1.28, 6.64, 20.52], [2.7, 5.32, 20.59], [2.5, 10.88, 20.59], [3.39, 2.75, 21.17], [1.82, 8.3, 21.17], [4.48, 8.76, 22.0], [0.73, 3.2, 22.0], [0.96, 10.25, 22.11], [4.25, 4.7, 22.11], [0.73, 6.19, 22.22], [4.48, 0.64, 22.22], [1.82, 1.09, 23.05], [3.39, 6.65, 23.05], [2.52, 9.62, 23.62], [2.69, 4.09, 23.62], [1.29, 2.75, 23.68], [3.92, 8.3, 23.69], [0.16, 4.41, 24.21], [5.05, 9.96, 24.18], [1.64, 6.02, 24.27], [3.59, 0.45, 24.28], [0.13, 7.54, 24.65], [5.11, 2.0, 24.69], [2.49, 2.25, 25.24], [2.73, 7.76, 25.27], [1.19, 9.29, 25.76], [3.97, 3.76, 25.74], [2.73, 10.8, 26.1], [2.34, 5.24, 26.18], [5.0, 5.46, 27.0], [0.06, 11.05, 26.8], [3.43, 7.01, 27.12], [1.59, 1.4, 26.94], [4.86, 8.58, 27.1], [5.21, 2.85, 27.32], [3.92, 10.14, 27.79], [1.2, 4.68, 27.93], [2.51, 3.31, 27.85], [2.5, 8.92, 27.85], [2.97, 0.72, 28.49], [2.13, 6.05, 28.66], [4.03, 2.54, 29.18], [0.35, 4.2, 29.43], [4.74, 10.09, 29.34], [3.57, 2.32, 48.51], [3.95, 5.1, 48.51], [2.54, 3.89, 48.04], [4.98, 1.11, 48.04], [1.32, 5.42, 47.79], [1.0, 2.65, 47.8], [2.34, 1.38, 46.25], [5.19, 4.16, 46.24], [2.98, 3.7, 46.16], [4.55, 6.48, 46.16], [0.9, 2.73, 44.69], [1.42, 5.5, 44.69], [5.06, 1.08, 44.27], [2.46, 3.86, 44.27], [4.03, 5.0, 43.88], [3.5, 2.22, 43.88], [2.55, 6.32, 42.38], [4.98, 3.54, 42.38], [1.96, 4.05, 42.38], [0.36, 1.27, 42.38], [3.49, 2.22, 40.88], [4.03, 5.0, 40.88], [2.46, 3.87, 40.5], [5.06, 1.09, 40.49], [1.43, 5.52, 40.11], [0.89, 2.74, 40.11], [2.37, 1.42, 38.61], [5.15, 4.2, 38.61], [2.97, 3.69, 38.61], [4.56, 6.47, 38.61], [0.89, 2.74, 37.1], [1.43, 5.52, 37.11], [5.07, 1.09, 36.72], [2.46, 3.87, 36.72], [4.03, 5.0, 36.34], [3.49, 2.22, 36.34], [2.55, 6.31, 34.85], [4.99, 3.5, 34.83], [1.98, 4.04, 34.81], [0.31, 1.2, 34.78], [3.53, 2.24, 33.28], [4.01, 5.01, 33.31], [2.47, 3.81, 32.88], [5.08, 1.14, 32.78], [1.47, 5.54, 32.52], [0.83, 2.86, 32.65], [1.59, 10.9, 30.19], [5.07, 4.44, 31.48], [3.11, 3.55, 30.85], [4.6, 6.68, 31.12], [3.57, 7.88, 48.51], [3.95, 10.66, 48.51], [2.54, 9.44, 48.04], [4.98, 6.66, 48.04], [1.32, 10.98, 47.79], [1.0, 8.2, 47.8], [2.34, 6.94, 46.25], [5.19, 9.71, 46.24], [2.98, 9.26, 46.16], [4.55, 0.93, 46.16], [0.9, 8.28, 44.69], [1.42, 11.05, 44.69], [5.06, 6.64, 44.27], [2.46, 9.41, 44.27], [4.03, 10.55, 43.88], [3.5, 7.78, 43.88], [2.55, 0.76, 42.38], [4.98, 9.09, 42.38], [1.96, 9.6, 42.38], [0.36, 6.82, 42.38], [3.49, 7.77, 40.88], [4.03, 10.55, 40.88], [2.46, 9.42, 40.5], [5.06, 6.64, 40.49], [1.43, 11.07, 40.11], [0.89, 8.29, 40.11], [2.37, 6.98, 38.61], [5.15, 9.75, 38.61], [2.97, 9.25, 38.61], [4.56, 0.92, 38.61], [0.89, 8.29, 37.1], [1.43, 11.07, 37.11], [5.07, 6.65, 36.72], [2.46, 9.42, 36.72], [4.03, 10.55, 36.34], [3.49, 7.78, 36.34], [2.55, 0.83, 34.78], [4.96, 9.18, 34.8], [1.98, 9.69, 34.83], [0.36, 6.76, 34.87], [3.47, 7.83, 33.37], [4.01, 10.56, 33.03], [2.36, 9.45, 32.93], [5.04, 6.67, 33.02], [1.39, 11.09, 32.44], [0.79, 8.33, 32.82], [2.32, 6.86, 30.87], [4.69, 8.98, 31.22], [2.51, 9.06, 31.02], [4.98, 1.41, 30.68]], "largest_force_eV_per_A": 0.02}, "notes_on_the_results": {"warnings": ["Lu₂WO₆'s bare levels, and so the dipole, are those of its partly filled plane, and may be far from a real surface's. So may the line-up, where the crystals hardly bond.", "The joined cell has rearranged, moving an atom of Na in NaMgF₃ by 2.0 Å, and another search could end elsewhere."]}, "run_times": ["structure search with the learned potential PET-MAD and D3 (208 atoms): 549 s on 16 vCPUs (Intel Xeon).", "r²SCAN+rVV10 potentials and edges of a bulk crystal in our DFT code (36 atoms): 31 s on 16 vCPUs (AMD EPYC).", "HSE06 band edges of a bulk crystal in our DFT code (36 atoms): 98 s on 60 vCPUs (AMD EPYC).", "r²SCAN+rVV10 potentials and edges of a bulk crystal in our DFT code (20 atoms): 5 s on 16 vCPUs (AMD EPYC).", "HSE06 band edges of a bulk crystal in our DFT code (20 atoms): 13 s on 16 vCPUs (AMD EPYC).", "r²SCAN+rVV10 relaxation of a slab in our DFT code, 6 runs (108 to 208 atoms): 664 to 6,252 s each on 16 vCPUs (Intel Xeon).", "r²SCAN+rVV10 single point of a slab in our DFT code, 5 runs (108 to 208 atoms): 187 to 2,017 s each on 16 vCPUs (Intel Xeon).", "r²SCAN+rVV10 relaxation of a slab in our DFT code, 2 runs (100 atoms): 109 to 115 s each on 16 vCPUs (Intel Xeon).", "r²SCAN+rVV10 single point of a slab in our DFT code, 2 runs (100 atoms): 65 to 90 s each on 16 vCPUs (Intel Xeon)."]}